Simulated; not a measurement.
{"series": "Thermal ALD from NiCl2 and AlH3(N(CH3)3)", "what_changes": "the film or its face", "about": "These values are gathered from the members' own records, and the series may have further members that aren't given here. A pair of members is compared in the methods that have both. The methods disagree on it if two put it in opposite orders, each by more than any stated margin, and it's otherwise too close to tell if one is within that margin. Signs are counted likewise. A percentage is null where the mean size is within the margin. Agreement between methods doesn't show that they're right.", "quantities": [{"quantity": "the lowest temperature at which the film grows, limited or not, in K", "methods_and_checks": ["Our own mean-field simulations of thermal ALD on one face of the film, every 25 °C from 50 to 650 °C, with rate constants from plane-wave DFT: rev-vdW-DF2's structures and vibrations, and each functional's single points. Doses are 10 Pa of the precursor for 2 s and 100 Pa of each co-reactant for 10 s. optB88-vdW is close kin to rev-vdW-DF2, and RPBE has no dispersion, which can give a molecule a false barrier to landing. The model has only the film's own surface and buries free carbon only where a quantity says so, so it can miss the decomposition that ends a real window. It assumes that by-products never return, so that an uphill cycle can run, that a dose of Si or B limits itself, and that just one layer of a compound film can react in a cycle, and mixes freely. It also assumes that H and a co-reactant's own species don't crowd the precursor's, though in DFT's layers they do. Many windows rest on that, so a note gives rev-vdW-DF2's value with shared crowding where it differs. Each cycle has its own list of steps, whose choice can change a carbon-bearing precursor's growth hundreds of times, and decide whether there is any. A full layer can jam, since a step's products need their whole size in it, which can give a false lack of growth. Growth can be very sensitive to those sizes: making one residue 7% smaller cut one cycle's a hundredfold, and giving fragments that differ only in H their own sizes, in place of one, moved some onsets by over 200 K, in several functionals alike. Growth counts as the film's where it's near its composition, the precursor doesn't go on depositing with its residues, and no one foreign solid stays favoured, with over one atom a nm² of its foreign elements on the face, through all the doses (in unlimited growth, the precursor's) of the last cycle, or of most of the last ones where they swing. One usually is after some dose, so a real film may be impure. Growth doesn't count as self-limited where a longer dose of the precursor, or of a co-reactant with Al or Zn, was found to raise the deposit steeply, to several layers. All four functionals put every checked deposition from a halide, a carbonyl or RuO4 too far uphill, by about half of its enthalpy's mean size, so a lack of growth, or etching, may be false even where they agree. This model missed our pass mark against published processes (70% of each outcome right, and temperatures within 50 K, better than guessing their median and 75% in order). So did an earlier version, whose cases guided its changes. It ran at its own doses, on flat faces, and is fitted to no case, but wasn't built blind to any. Growth counted, self-limited or not, at any temperature that the paper tried, unless one foreign solid stayed favoured. The figures are rev-vdW-DF2's. Its new cases are too few for a pass. Of 6 processes that grew the metal, it grew it in 3, but all of those are just old cases with one more dose. In 6 that grew an oxide or a nitride, it grew no metal, but nothing else either. For 7 precursors, its temperatures of decomposition were a mean 219 K from the published ones (42% of the absolute temperature; +162 K with its sign), or 120 K (23%; +40 K) if their carbon can become graphite, against 85 K for guessing their median. Many of the published ones are only upper bounds, and one is disputed. On the old cases, which are no test of the changes, it grew the metal in 19 of the 24 that did (RPBE in 4, and rev-vdW-DF2 in 2 if every adsorbate crowds every other), and wrongly in 3 of the 11 that didn't. It was off by 78 K (16%; +58 K) in 18 lowest reported temperatures of growth, against 47 K for guessing, and by 267 K (50%; +255 K) in 8 of decomposition, or 126 K (24%; +37 K) with graphite, against 86 K. Temperatures outside 50 to 650 °C count as those ends, and without graphite 9 of the 15 precursors didn't decompose below 650 °C. Most of the processes that grew the metal burn the ligands of Ru, Rh or Ir, and none confirms the model's growth from a chloride, or of a silicide or an aluminide. The model also missed our pass mark on published processes for Co, Cu, Ni, Pt, W and four nitrides, with no silicide or aluminide among them. They were listed beforehand, but the model was then changed after runs on closely related cycles, and a few weren't calculated. In rev-vdW-DF2 it grew the metal in 13 of 15 that did (7 if every adsorbate crowds every other, and 4 in RPBE), though two of those were only a Cu precursor's own decomposition. The count stayed at 13 until more of nitrogen's steps were added, which made it 14, but that came after these results had been seen, so the gain is no test. It grew the metal in just 2 of 12 more that had been set aside as poorer tests. It grew a conducting nitride in 2 of 10 that did, and only from 450 °C. Of 28 that gave an oxide, another nitride or nothing, it wrongly grew the conductor in 11 (4 with that crowding), and nothing in 14. With O₂ or O₃ as the only co-reactant, all 12 processes of Co, Cu, Ni and W really gave oxides, but it gave the metal in 7. It was off by a mean 122 K (23% of the absolute temperature; +89 K with its sign) in 11 lowest reported temperatures of growth, most of all on the nitrides, against 79 K for guessing their median. In 11 temperatures of decomposition, many only bounds and none on Cu or Ni, it was off by 264 K (51%; +264 K), or 135 K (26%; +84 K) with graphite, against 66 K. Those figures count as 650 °C the 2 that didn't grow below that, and the 7 that didn't decompose (1 with graphite)."], "members": [{"member": "Ni(111)", "note": "None up to 923 K in rev-vdW-DF2, r²SCAN+rVV10 and optB88-vdW. With shared crowding, 523 K. The cycles already deposit from 323 K in rev-vdW-DF2 (solid AlN), 323 K in r²SCAN+rVV10 (solid AlCl3) and 323 K in RPBE (solid Ni3Al), and only the favouring of that solid keeps this from counting. How much of it would form wasn't calculated. For this halide the functionals may err downhill. rev-vdW-DF2's enthalpy of NiCl2(g) → Ni(s) + Cl2(g) at 25 °C is 0.29 eV, 63% under CCSD(T)'s 0.78 (which uses the metal's measured sublimation), and optB88-vdW's is near it. So their growth, above all by the precursor alone, may be false or begin too cold. AlCl or AlCl3 leaves as fast as its vapour pressure in the model allows at 175 to 250 °C in rev-vdW-DF2; 50 to 75 and 275 to 375 °C in r²SCAN+rVV10; 150 to 225 °C in optB88-vdW; 100 °C in RPBE. That rate is an upper bound, and the pressure can be several powers of ten off, so any etching, onset or end of growth there is unsure. In rev-vdW-DF2 NiCl2's dose is over 10,000 times its vapour pressure at 50 to 275 °C, so it would probably just condense there. The model doesn't let it, so any growth there may be false. At 200 °C in rev-vdW-DF2; 300 to 325 °C in r²SCAN+rVV10; 175 °C in optB88-vdW the cycles don't settle, but swing, and their mean is given. Such swings need the model's uniform layer, and may not be real.", "RPBE": 348.0}, {"member": "NiAl(100)", "note": "None up to 923 K in optB88-vdW and RPBE. Perhaps lower in rev-vdW-DF2. With shared crowding, none. The cycles already deposit from 323 K in optB88-vdW (solid AlCl3), and only the favouring of that solid keeps this from counting. How much of it would form wasn't calculated. At 50 °C, in most or all of the last cycles, rev-vdW-DF2 favours solid AlCl3 after NiCl2, by 0.17 eV an atom. The model keeps such atoms on top, for another dose to remove, so a real film may be less pure, or that solid. For this halide the functionals may err downhill. rev-vdW-DF2's enthalpy of NiCl2(g) → Ni(s) + Cl2(g) at 25 °C is 0.29 eV, 63% under CCSD(T)'s 0.78 (which uses the metal's measured sublimation), and optB88-vdW's is near it. So their growth, above all by the precursor alone, may be false or begin too cold. Any metal from the precursor by itself grows at this compound face's rates, though it would soon cover the face, so such growth may be false. AlCl3 leaves as fast as its vapour pressure in the model allows at 50 to 75 °C in optB88-vdW. That rate is an upper bound, and the pressure can be several powers of ten off, so any etching, onset or end of growth there is unsure. In rev-vdW-DF2 NiCl2's dose is over 10,000 times its vapour pressure at 50 to 275 °C, so it would probably just condense there. The model doesn't let it, so any growth there may be false. In rev-vdW-DF2 at 75 to 400 °C a dose converts or removes nearly all of the main solid in the one layer within reach, so with a deeper reach it might go on. Near or below the simulated amounts of N*, DFT's layers rebuild the face or react, so their saturation is unsure, and a real face may go on reacting.", "rev-vdW-DF2": 323.0, "r²SCAN+rVV10": 398.0}, {"member": "NiAl(110)", "note": "None up to 923 K in rev-vdW-DF2 and RPBE. The cycles already deposit from 323 K in optB88-vdW (solid AlCl3), and only the favouring of that solid keeps this from counting. How much of it would form wasn't calculated. For this halide the functionals may err downhill. rev-vdW-DF2's enthalpy of NiCl2(g) → Ni(s) + Cl2(g) at 25 °C is 0.29 eV, 63% under CCSD(T)'s 0.78 (which uses the metal's measured sublimation), and optB88-vdW's is near it. So their growth, above all by the precursor alone, may be false or begin too cold. Any metal from the precursor by itself grows at this compound face's rates, though it would soon cover the face, so such growth may be false. AlCl or AlCl3 leaves as fast as its vapour pressure in the model allows at 175 °C in rev-vdW-DF2; 300 to 325 °C in r²SCAN+rVV10; 50 to 75 and 175 °C in optB88-vdW. That rate is an upper bound, and the pressure can be several powers of ten off, so any etching, onset or end of growth there is unsure. In rev-vdW-DF2 NiCl2's dose is over 10,000 times its vapour pressure at 50 to 275 °C, so it would probably just condense there. The model doesn't let it, so any growth there may be false. In rev-vdW-DF2 at 125 to 400 °C a dose converts or removes nearly all of the main solid in the one layer within reach, so with a deeper reach it might go on.", "r²SCAN+rVV10": 448.0, "optB88-vdW": 348.0}, {"member": "Ni₂Al₃(10-11)", "note": "None up to 923 K in rev-vdW-DF2, r²SCAN+rVV10, optB88-vdW and RPBE. The cycles already deposit from 323 K in optB88-vdW (solid AlCl3), and only the favouring of that solid keeps this from counting. How much of it would form wasn't calculated. For this halide the functionals may err downhill. rev-vdW-DF2's enthalpy of NiCl2(g) → Ni(s) + Cl2(g) at 25 °C is 0.29 eV, 63% under CCSD(T)'s 0.78 (which uses the metal's measured sublimation), and optB88-vdW's is near it. So their growth, above all by the precursor alone, may be false or begin too cold. Any metal from the precursor by itself grows at this compound face's rates, though it would soon cover the face, so such growth may be false. No calculated solid limits how fast AlHCl2 can leave, so that volatility is assumed. AlCl or AlCl3 leaves as fast as its vapour pressure in the model allows at 75 and 175 °C in optB88-vdW. That rate is an upper bound, and the pressure can be several powers of ten off, so any etching, onset or end of growth there is unsure. In rev-vdW-DF2 NiCl2's dose is over 10,000 times its vapour pressure at 50 to 275 °C, so it would probably just condense there. The model doesn't let it, so any growth there may be false. In rev-vdW-DF2 at 75 to 400 °C a dose converts or removes nearly all of the main solid in the one layer within reach, so with a deeper reach it might go on. Near or below the simulated amounts of N*, DFT's layers rebuild the face or react, so their saturation is unsure, and a real face may go on reacting."}]}, {"quantity": "the lowest temperature at which the precursor by itself goes on depositing its metal, or a carbide, nitride, oxide or phosphide of it, in K", "methods_and_checks": ["Our own mean-field simulations of thermal ALD on one face of the film, every 25 °C from 50 to 650 °C, with rate constants from plane-wave DFT: rev-vdW-DF2's structures and vibrations, and each functional's single points. Doses are 10 Pa of the precursor for 2 s and 100 Pa of each co-reactant for 10 s. optB88-vdW is close kin to rev-vdW-DF2, and RPBE has no dispersion, which can give a molecule a false barrier to landing. The model has only the film's own surface and buries free carbon only where a quantity says so, so it can miss the decomposition that ends a real window. It assumes that by-products never return, so that an uphill cycle can run, that a dose of Si or B limits itself, and that just one layer of a compound film can react in a cycle, and mixes freely. It also assumes that H and a co-reactant's own species don't crowd the precursor's, though in DFT's layers they do. Many windows rest on that, so a note gives rev-vdW-DF2's value with shared crowding where it differs. Each cycle has its own list of steps, whose choice can change a carbon-bearing precursor's growth hundreds of times, and decide whether there is any. A full layer can jam, since a step's products need their whole size in it, which can give a false lack of growth. Growth can be very sensitive to those sizes: making one residue 7% smaller cut one cycle's a hundredfold, and giving fragments that differ only in H their own sizes, in place of one, moved some onsets by over 200 K, in several functionals alike. Growth counts as the film's where it's near its composition, the precursor doesn't go on depositing with its residues, and no one foreign solid stays favoured, with over one atom a nm² of its foreign elements on the face, through all the doses (in unlimited growth, the precursor's) of the last cycle, or of most of the last ones where they swing. One usually is after some dose, so a real film may be impure. Growth doesn't count as self-limited where a longer dose of the precursor, or of a co-reactant with Al or Zn, was found to raise the deposit steeply, to several layers. All four functionals put every checked deposition from a halide, a carbonyl or RuO4 too far uphill, by about half of its enthalpy's mean size, so a lack of growth, or etching, may be false even where they agree. This model missed our pass mark against published processes (70% of each outcome right, and temperatures within 50 K, better than guessing their median and 75% in order). So did an earlier version, whose cases guided its changes. It ran at its own doses, on flat faces, and is fitted to no case, but wasn't built blind to any. Growth counted, self-limited or not, at any temperature that the paper tried, unless one foreign solid stayed favoured. The figures are rev-vdW-DF2's. Its new cases are too few for a pass. Of 6 processes that grew the metal, it grew it in 3, but all of those are just old cases with one more dose. In 6 that grew an oxide or a nitride, it grew no metal, but nothing else either. For 7 precursors, its temperatures of decomposition were a mean 219 K from the published ones (42% of the absolute temperature; +162 K with its sign), or 120 K (23%; +40 K) if their carbon can become graphite, against 85 K for guessing their median. Many of the published ones are only upper bounds, and one is disputed. On the old cases, which are no test of the changes, it grew the metal in 19 of the 24 that did (RPBE in 4, and rev-vdW-DF2 in 2 if every adsorbate crowds every other), and wrongly in 3 of the 11 that didn't. It was off by 78 K (16%; +58 K) in 18 lowest reported temperatures of growth, against 47 K for guessing, and by 267 K (50%; +255 K) in 8 of decomposition, or 126 K (24%; +37 K) with graphite, against 86 K. Temperatures outside 50 to 650 °C count as those ends, and without graphite 9 of the 15 precursors didn't decompose below 650 °C. Most of the processes that grew the metal burn the ligands of Ru, Rh or Ir, and none confirms the model's growth from a chloride, or of a silicide or an aluminide. The model also missed our pass mark on published processes for Co, Cu, Ni, Pt, W and four nitrides, with no silicide or aluminide among them. They were listed beforehand, but the model was then changed after runs on closely related cycles, and a few weren't calculated. In rev-vdW-DF2 it grew the metal in 13 of 15 that did (7 if every adsorbate crowds every other, and 4 in RPBE), though two of those were only a Cu precursor's own decomposition. The count stayed at 13 until more of nitrogen's steps were added, which made it 14, but that came after these results had been seen, so the gain is no test. It grew the metal in just 2 of 12 more that had been set aside as poorer tests. It grew a conducting nitride in 2 of 10 that did, and only from 450 °C. Of 28 that gave an oxide, another nitride or nothing, it wrongly grew the conductor in 11 (4 with that crowding), and nothing in 14. With O₂ or O₃ as the only co-reactant, all 12 processes of Co, Cu, Ni and W really gave oxides, but it gave the metal in 7. It was off by a mean 122 K (23% of the absolute temperature; +89 K with its sign) in 11 lowest reported temperatures of growth, most of all on the nitrides, against 79 K for guessing their median. In 11 temperatures of decomposition, many only bounds and none on Cu or Ni, it was off by 264 K (51%; +264 K), or 135 K (26%; +84 K) with graphite, against 66 K. Those figures count as 650 °C the 2 that didn't grow below that, and the 7 that didn't decompose (1 with graphite)."], "members": [{"member": "Ni(111)", "note": "For this halide the functionals may err downhill. rev-vdW-DF2's enthalpy of NiCl2(g) → Ni(s) + Cl2(g) at 25 °C is 0.29 eV, 63% under CCSD(T)'s 0.78 (which uses the metal's measured sublimation), and optB88-vdW's is near it. So their growth, above all by the precursor alone, may be false or begin too cold. In rev-vdW-DF2 NiCl2's dose is over 10,000 times its vapour pressure at 50 to 275 °C, so it would probably just condense there. The model doesn't let it, so any growth there may be false.", "rev-vdW-DF2": 598.0, "r²SCAN+rVV10": 923.0, "optB88-vdW": 623.0, "RPBE": 923.0}, {"member": "NiAl(100)", "note": "For this halide the functionals may err downhill. rev-vdW-DF2's enthalpy of NiCl2(g) → Ni(s) + Cl2(g) at 25 °C is 0.29 eV, 63% under CCSD(T)'s 0.78 (which uses the metal's measured sublimation), and optB88-vdW's is near it. So their growth, above all by the precursor alone, may be false or begin too cold. Any metal from the precursor by itself grows at this compound face's rates, though it would soon cover the face, so such growth may be false. In rev-vdW-DF2 NiCl2's dose is over 10,000 times its vapour pressure at 50 to 275 °C, so it would probably just condense there. The model doesn't let it, so any growth there may be false.", "rev-vdW-DF2": 523.0, "r²SCAN+rVV10": 923.0, "optB88-vdW": 573.0, "RPBE": 898.0}, {"member": "NiAl(110)", "note": "For this halide the functionals may err downhill. rev-vdW-DF2's enthalpy of NiCl2(g) → Ni(s) + Cl2(g) at 25 °C is 0.29 eV, 63% under CCSD(T)'s 0.78 (which uses the metal's measured sublimation), and optB88-vdW's is near it. So their growth, above all by the precursor alone, may be false or begin too cold. Any metal from the precursor by itself grows at this compound face's rates, though it would soon cover the face, so such growth may be false. In rev-vdW-DF2 NiCl2's dose is over 10,000 times its vapour pressure at 50 to 275 °C, so it would probably just condense there. The model doesn't let it, so any growth there may be false.", "rev-vdW-DF2": 623.0, "r²SCAN+rVV10": 923.0, "optB88-vdW": 648.0, "RPBE": 923.0}, {"member": "Ni₂Al₃(10-11)", "note": "For this halide the functionals may err downhill. rev-vdW-DF2's enthalpy of NiCl2(g) → Ni(s) + Cl2(g) at 25 °C is 0.29 eV, 63% under CCSD(T)'s 0.78 (which uses the metal's measured sublimation), and optB88-vdW's is near it. So their growth, above all by the precursor alone, may be false or begin too cold. Any metal from the precursor by itself grows at this compound face's rates, though it would soon cover the face, so such growth may be false. In rev-vdW-DF2 NiCl2's dose is over 10,000 times its vapour pressure at 50 to 275 °C, so it would probably just condense there. The model doesn't let it, so any growth there may be false.", "rev-vdW-DF2": 473.0, "r²SCAN+rVV10": 923.0, "optB88-vdW": 573.0, "RPBE": 898.0}], "agreement": {"margin": 25.0, "all methods but RPBE": {"on_each_member's_sign": {"agree": 4, "disagree": 0}, "on_each_pair's_order": {"agree": 0, "disagree": 0, "too_close_to_tell": 6}}, "all methods": {"on_each_member's_sign": {"agree": 4, "disagree": 0}, "on_each_pair's_order": {"agree": 0, "disagree": 0, "too_close_to_tell": 6}}, "r²SCAN+rVV10 against rev-vdW-DF2": {"on_each_member's_sign": {"agree": 4, "disagree": 0}, "on_each_pair's_order": {"agree": 0, "disagree": 0, "too_close_to_tell": 6}, "mean_difference": 369.0, "mean_absolute_difference_as_percent_of_the_mean_size": 66.5, "mean_absolute_difference_in_changes_between_members_as_percent_of_their_mean_size": 100.0}, "optB88-vdW against rev-vdW-DF2": {"on_each_member's_sign": {"agree": 4, "disagree": 0}, "on_each_pair's_order": {"agree": 4, "disagree": 0, "too_close_to_tell": 2}, "mean_difference": 50.0, "mean_absolute_difference_as_percent_of_the_mean_size": 9.0, "mean_absolute_difference_in_changes_between_members_as_percent_of_their_mean_size": 47.6}, "RPBE against rev-vdW-DF2": {"on_each_member's_sign": {"agree": 4, "disagree": 0}, "on_each_pair's_order": {"agree": 0, "disagree": 0, "too_close_to_tell": 6}, "mean_difference": 356.0, "mean_absolute_difference_as_percent_of_the_mean_size": 64.3, "mean_absolute_difference_in_changes_between_members_as_percent_of_their_mean_size": 81.0}}}, {"quantity": "the width of the film's window of self-limited growth up to 400 °C, in K (25 for each temperature in it)", "methods_and_checks": ["Our own mean-field simulations of thermal ALD on one face of the film, every 25 °C from 50 to 650 °C, with rate constants from plane-wave DFT: rev-vdW-DF2's structures and vibrations, and each functional's single points. Doses are 10 Pa of the precursor for 2 s and 100 Pa of each co-reactant for 10 s. optB88-vdW is close kin to rev-vdW-DF2, and RPBE has no dispersion, which can give a molecule a false barrier to landing. The model has only the film's own surface and buries free carbon only where a quantity says so, so it can miss the decomposition that ends a real window. It assumes that by-products never return, so that an uphill cycle can run, that a dose of Si or B limits itself, and that just one layer of a compound film can react in a cycle, and mixes freely. It also assumes that H and a co-reactant's own species don't crowd the precursor's, though in DFT's layers they do. Many windows rest on that, so a note gives rev-vdW-DF2's value with shared crowding where it differs. Each cycle has its own list of steps, whose choice can change a carbon-bearing precursor's growth hundreds of times, and decide whether there is any. A full layer can jam, since a step's products need their whole size in it, which can give a false lack of growth. Growth can be very sensitive to those sizes: making one residue 7% smaller cut one cycle's a hundredfold, and giving fragments that differ only in H their own sizes, in place of one, moved some onsets by over 200 K, in several functionals alike. Growth counts as the film's where it's near its composition, the precursor doesn't go on depositing with its residues, and no one foreign solid stays favoured, with over one atom a nm² of its foreign elements on the face, through all the doses (in unlimited growth, the precursor's) of the last cycle, or of most of the last ones where they swing. One usually is after some dose, so a real film may be impure. Growth doesn't count as self-limited where a longer dose of the precursor, or of a co-reactant with Al or Zn, was found to raise the deposit steeply, to several layers. All four functionals put every checked deposition from a halide, a carbonyl or RuO4 too far uphill, by about half of its enthalpy's mean size, so a lack of growth, or etching, may be false even where they agree. This model missed our pass mark against published processes (70% of each outcome right, and temperatures within 50 K, better than guessing their median and 75% in order). So did an earlier version, whose cases guided its changes. It ran at its own doses, on flat faces, and is fitted to no case, but wasn't built blind to any. Growth counted, self-limited or not, at any temperature that the paper tried, unless one foreign solid stayed favoured. The figures are rev-vdW-DF2's. Its new cases are too few for a pass. Of 6 processes that grew the metal, it grew it in 3, but all of those are just old cases with one more dose. In 6 that grew an oxide or a nitride, it grew no metal, but nothing else either. For 7 precursors, its temperatures of decomposition were a mean 219 K from the published ones (42% of the absolute temperature; +162 K with its sign), or 120 K (23%; +40 K) if their carbon can become graphite, against 85 K for guessing their median. Many of the published ones are only upper bounds, and one is disputed. On the old cases, which are no test of the changes, it grew the metal in 19 of the 24 that did (RPBE in 4, and rev-vdW-DF2 in 2 if every adsorbate crowds every other), and wrongly in 3 of the 11 that didn't. It was off by 78 K (16%; +58 K) in 18 lowest reported temperatures of growth, against 47 K for guessing, and by 267 K (50%; +255 K) in 8 of decomposition, or 126 K (24%; +37 K) with graphite, against 86 K. Temperatures outside 50 to 650 °C count as those ends, and without graphite 9 of the 15 precursors didn't decompose below 650 °C. Most of the processes that grew the metal burn the ligands of Ru, Rh or Ir, and none confirms the model's growth from a chloride, or of a silicide or an aluminide. The model also missed our pass mark on published processes for Co, Cu, Ni, Pt, W and four nitrides, with no silicide or aluminide among them. They were listed beforehand, but the model was then changed after runs on closely related cycles, and a few weren't calculated. In rev-vdW-DF2 it grew the metal in 13 of 15 that did (7 if every adsorbate crowds every other, and 4 in RPBE), though two of those were only a Cu precursor's own decomposition. The count stayed at 13 until more of nitrogen's steps were added, which made it 14, but that came after these results had been seen, so the gain is no test. It grew the metal in just 2 of 12 more that had been set aside as poorer tests. It grew a conducting nitride in 2 of 10 that did, and only from 450 °C. Of 28 that gave an oxide, another nitride or nothing, it wrongly grew the conductor in 11 (4 with that crowding), and nothing in 14. With O₂ or O₃ as the only co-reactant, all 12 processes of Co, Cu, Ni and W really gave oxides, but it gave the metal in 7. It was off by a mean 122 K (23% of the absolute temperature; +89 K with its sign) in 11 lowest reported temperatures of growth, most of all on the nitrides, against 79 K for guessing their median. In 11 temperatures of decomposition, many only bounds and none on Cu or Ni, it was off by 264 K (51%; +264 K), or 135 K (26%; +84 K) with graphite, against 66 K. Those figures count as 650 °C the 2 that didn't grow below that, and the 7 that didn't decompose (1 with graphite)."], "members": [{"member": "Ni(111)", "note": "With shared crowding, 175 K. For this halide the functionals may err downhill. rev-vdW-DF2's enthalpy of NiCl2(g) → Ni(s) + Cl2(g) at 25 °C is 0.29 eV, 63% under CCSD(T)'s 0.78 (which uses the metal's measured sublimation), and optB88-vdW's is near it. So their growth, above all by the precursor alone, may be false or begin too cold. AlCl or AlCl3 leaves as fast as its vapour pressure in the model allows at 175 to 250 °C in rev-vdW-DF2; 50 to 75 and 275 to 375 °C in r²SCAN+rVV10; 150 to 225 °C in optB88-vdW; 100 °C in RPBE. That rate is an upper bound, and the pressure can be several powers of ten off, so any etching, onset or end of growth there is unsure. In rev-vdW-DF2 NiCl2's dose is over 10,000 times its vapour pressure at 50 to 275 °C, so it would probably just condense there. The model doesn't let it, so any growth there may be false. At 200 °C in rev-vdW-DF2; 300 to 325 °C in r²SCAN+rVV10; 175 °C in optB88-vdW the cycles don't settle, but swing, and their mean is given. Such swings need the model's uniform layer, and may not be real.", "rev-vdW-DF2": 0.0, "r²SCAN+rVV10": 0.0, "optB88-vdW": 0.0, "RPBE": 0.0}, {"member": "NiAl(100)", "note": "For this halide the functionals may err downhill. rev-vdW-DF2's enthalpy of NiCl2(g) → Ni(s) + Cl2(g) at 25 °C is 0.29 eV, 63% under CCSD(T)'s 0.78 (which uses the metal's measured sublimation), and optB88-vdW's is near it. So their growth, above all by the precursor alone, may be false or begin too cold. Any metal from the precursor by itself grows at this compound face's rates, though it would soon cover the face, so such growth may be false. AlCl3 leaves as fast as its vapour pressure in the model allows at 50 to 75 °C in optB88-vdW. That rate is an upper bound, and the pressure can be several powers of ten off, so any etching, onset or end of growth there is unsure. In rev-vdW-DF2 NiCl2's dose is over 10,000 times its vapour pressure at 50 to 275 °C, so it would probably just condense there. The model doesn't let it, so any growth there may be false. In rev-vdW-DF2 at 75 to 400 °C a dose converts or removes nearly all of the main solid in the one layer within reach, so with a deeper reach it might go on. Near or below the simulated amounts of N*, DFT's layers rebuild the face or react, so their saturation is unsure, and a real face may go on reacting.", "rev-vdW-DF2": 0.0, "r²SCAN+rVV10": 0.0, "optB88-vdW": 0.0, "RPBE": 0.0}, {"member": "NiAl(110)", "note": "For this halide the functionals may err downhill. rev-vdW-DF2's enthalpy of NiCl2(g) → Ni(s) + Cl2(g) at 25 °C is 0.29 eV, 63% under CCSD(T)'s 0.78 (which uses the metal's measured sublimation), and optB88-vdW's is near it. So their growth, above all by the precursor alone, may be false or begin too cold. Any metal from the precursor by itself grows at this compound face's rates, though it would soon cover the face, so such growth may be false. AlCl or AlCl3 leaves as fast as its vapour pressure in the model allows at 175 °C in rev-vdW-DF2; 300 to 325 °C in r²SCAN+rVV10; 50 to 75 and 175 °C in optB88-vdW. That rate is an upper bound, and the pressure can be several powers of ten off, so any etching, onset or end of growth there is unsure. In rev-vdW-DF2 NiCl2's dose is over 10,000 times its vapour pressure at 50 to 275 °C, so it would probably just condense there. The model doesn't let it, so any growth there may be false. In rev-vdW-DF2 at 125 to 400 °C a dose converts or removes nearly all of the main solid in the one layer within reach, so with a deeper reach it might go on.", "rev-vdW-DF2": 0.0, "r²SCAN+rVV10": 0.0, "optB88-vdW": 0.0, "RPBE": 0.0}, {"member": "Ni₂Al₃(10-11)", "note": "For this halide the functionals may err downhill. rev-vdW-DF2's enthalpy of NiCl2(g) → Ni(s) + Cl2(g) at 25 °C is 0.29 eV, 63% under CCSD(T)'s 0.78 (which uses the metal's measured sublimation), and optB88-vdW's is near it. So their growth, above all by the precursor alone, may be false or begin too cold. Any metal from the precursor by itself grows at this compound face's rates, though it would soon cover the face, so such growth may be false. No calculated solid limits how fast AlHCl2 can leave, so that volatility is assumed. AlCl or AlCl3 leaves as fast as its vapour pressure in the model allows at 75 and 175 °C in optB88-vdW. That rate is an upper bound, and the pressure can be several powers of ten off, so any etching, onset or end of growth there is unsure. In rev-vdW-DF2 NiCl2's dose is over 10,000 times its vapour pressure at 50 to 275 °C, so it would probably just condense there. The model doesn't let it, so any growth there may be false. In rev-vdW-DF2 at 75 to 400 °C a dose converts or removes nearly all of the main solid in the one layer within reach, so with a deeper reach it might go on. Near or below the simulated amounts of N*, DFT's layers rebuild the face or react, so their saturation is unsure, and a real face may go on reacting.", "rev-vdW-DF2": 0.0, "r²SCAN+rVV10": 0.0, "optB88-vdW": 0.0, "RPBE": 0.0}], "agreement": {"margin": 25.0, "all methods but RPBE": {"on_each_member's_sign": {"agree": 0, "disagree": 0, "too_close_to_tell": 4}, "on_each_pair's_order": {"agree": 0, "disagree": 0, "too_close_to_tell": 6}}, "all methods": {"on_each_member's_sign": {"agree": 0, "disagree": 0, "too_close_to_tell": 4}, "on_each_pair's_order": {"agree": 0, "disagree": 0, "too_close_to_tell": 6}}, "r²SCAN+rVV10 against rev-vdW-DF2": {"on_each_member's_sign": {"agree": 0, "disagree": 0, "too_close_to_tell": 4}, "on_each_pair's_order": {"agree": 0, "disagree": 0, "too_close_to_tell": 6}, "mean_difference": 0.0, "mean_absolute_difference_as_percent_of_the_mean_size": null, "mean_absolute_difference_in_changes_between_members_as_percent_of_their_mean_size": null}, "optB88-vdW against rev-vdW-DF2": {"on_each_member's_sign": {"agree": 0, "disagree": 0, "too_close_to_tell": 4}, "on_each_pair's_order": {"agree": 0, "disagree": 0, "too_close_to_tell": 6}, "mean_difference": 0.0, "mean_absolute_difference_as_percent_of_the_mean_size": null, "mean_absolute_difference_in_changes_between_members_as_percent_of_their_mean_size": null}, "RPBE against rev-vdW-DF2": {"on_each_member's_sign": {"agree": 0, "disagree": 0, "too_close_to_tell": 4}, "on_each_pair's_order": {"agree": 0, "disagree": 0, "too_close_to_tell": 6}, "mean_difference": 0.0, "mean_absolute_difference_as_percent_of_the_mean_size": null, "mean_absolute_difference_in_changes_between_members_as_percent_of_their_mean_size": null}}}]}